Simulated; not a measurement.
{"series": "Pairs of Sc on a site of Hf with a defect between the sites in monoclinic HfO2, at the charge 0", "what_changes": "the partner", "about": "These values are gathered from the members' own records, and the series may have further members that aren't given here. A pair of members is compared in the methods that have both. The methods disagree on it if two put it in opposite orders, each by more than any stated margin, and it's otherwise too close to tell if one is within that margin. Signs are counted likewise. A percentage is null where the mean size is within the margin. Agreement between methods doesn't show that they're right.", "quantities": [{"quantity": "the relaxation volume, in Å³", "methods_and_checks": ["Plane-wave PAW DFT, from supercells' stresses, with each method on its own lattice. Against measurements, and as a share of their mean size, HSE06 missed the volumes of 12 dopants in Si, Ge, GaAs and diamond by 20% on average, the pressure shifts of 16 levels in Si, Ge, GaAs and InP by 19%, and the traceless dipoles of 6 defects in Si and diamond by 26%, with every clear sign right. Most of those levels' shifts are largely the band's own. No other host was checked, and so no oxide or nitride."], "members": [{"member": "an interstitial Cu", "HSE06": 5.3, "DD-r²SCAN": 5.4, "r²SCAN": 5.1}, {"member": "an interstitial H", "HSE06": 0.1, "DD-r²SCAN": -0.1, "r²SCAN": 0.0, "HSEsol": -0.1}, {"member": "an interstitial Li", "HSE06": 1.9, "DD-r²SCAN": 2.4, "r²SCAN": 2.5, "HSEsol": 2.6}], "agreement": {"margin": 0.7, "all methods": {"on_each_member's_sign": {"agree": 2, "disagree": 0, "too_close_to_tell": 1}, "on_each_pair's_order": {"agree": 3, "disagree": 0}}, "DD-r²SCAN against HSE06": {"on_each_member's_sign": {"agree": 2, "disagree": 0, "too_close_to_tell": 1}, "on_each_pair's_order": {"agree": 3, "disagree": 0}, "mean_difference": 0.133, "mean_absolute_difference_as_percent_of_the_mean_size": 11.0, "mean_absolute_difference_in_changes_between_members_as_percent_of_their_mean_size": 13.5}, "r²SCAN against HSE06": {"on_each_member's_sign": {"agree": 2, "disagree": 0, "too_close_to_tell": 1}, "on_each_pair's_order": {"agree": 3, "disagree": 0}, "mean_difference": 0.1, "mean_absolute_difference_as_percent_of_the_mean_size": 12.3, "mean_absolute_difference_in_changes_between_members_as_percent_of_their_mean_size": 15.4}, "HSEsol against HSE06": {"on_each_member's_sign": {"agree": 1, "disagree": 0, "too_close_to_tell": 1}, "on_each_pair's_order": {"agree": 1, "disagree": 0}, "mean_difference": 0.25, "mean_absolute_difference_as_percent_of_the_mean_size": 45.0, "mean_absolute_difference_in_changes_between_members_as_percent_of_their_mean_size": 50.0}}}]}